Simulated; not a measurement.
{"what": "One C atom of 25 eV hits a monolayer of MoS₂, along the normal, as an ion from a plasma would", "aimed_at": "point 1 of an evenly scattered sequence", "series": "Other records change one of the energy, the projectile, the angle, the aim and the surface.", "method": "Born–Oppenheimer dynamics on r²SCAN forces from plane-wave PAW DFT in VASP, at a cutoff of 400 eV, with the PAW files S_GW, Mo_sv_GW and C_GW_new, the Γ point, Gaussian smearing of 0.08 eV and no dipole correction. Our script moved the atoms by velocity Verlet, with a varying time step. The slab was relaxed in r²SCAN, to forces of 0.01 eV/Å, and starts at rest, with no thermal or zero-point motion. The C arrives as a neutral atom with 25 eV far from the surface, and stands for an ion that has been neutralised on its way in. It starts spin-polarised, and the total spin is free to change. A lower spin is tried as it nears an atom, and is taken once it's the lower state, with the difference going into the projectile's motion. Atoms over 7.1 Å to the side of the first contact have a weak friction, which takes up what would have spread sideways, unless the projectile has touched them or they're off their sites. Spin-polarised states are tried as atoms come loose. They're also tried every 70 steps while a bond is broken. From 12 fs on, up to 32 more trials come every four steps while a recoil of B, C, N, O, S, Se, Mo or W that has been torn from its bonds has no moment, or has come back with a high spin (when a lower one is tried), and up to 20 of them every ten steps while a bond is broken and there's no spin. A torn recoil counts as loose. If a trial's state is lower, and the atom or group that gains the moment is loose, that gets the difference back as motion, having been pulled back by too high a state. Otherwise the difference is lost. Whatever comes clear of the slab is taken out of the cell, and its energy is corrected for the rest of its way by calculating it and the slab apart. The run ends 60 fs after the last atom had 1 eV or was on its way out, or at a limit of time or steps. It goes on for up to 510 fs after the hardest collision while a halogen, or a projectile heavier than He, is driven in and most of the energy is potential, since it may then rebound. If a bond has changed, or the slab has gained or lost an atom, it's then relaxed with its back held, which is a sudden quench.", "surface": "The sheet has the bulk crystal's lattice, and hangs free. For this impact it was repeated sideways, to 2.25 times the area. The cell is Mo₃₆S₇₂, over 314 Å², and 3.1 Å thick.", "known_errors": "This is one trajectory, and no yield or mean. The first collision changes smoothly with the aim and the energy, but what leaves and what damage stays can change wholly with a shift of a few tenths of an Å, as a real surface's vibrations would bring. The surface is undamaged, where one under a plasma is soon disordered. The electrons stay in their ground state, so an ion's neutralisation energy and any heating of the electrons are left out. Along the part of its path that lies no more than 1 Å outside the slab, Lindhard and Scharff's formula puts the projectile's loss to them at 2.9 eV (12% of its energy), which is only a rough guide for so slow an atom. A real atom needs spin–orbit coupling to change its total spin, and so may well keep it through a collision in which this one loses it. The usual cells' sizes and frictions were tested with the learned potential NEP89 and a ZBL repulsion, on 780 impacts of Ar at 25 to 75 eV on 13 surfaces, against cells of about 800 to 1,500 atoms, which for the amorphous ones were wider but no deeper. The projectile's fate was the same in 97%, and the energy that it kept differed by a mean 0.4% of the impact's. Where either cell lost an atom off its top, both lost as many in about 70%. The counts of broken bonds differed by 28% of their mean. The sheet has no substrate, which would stiffen it, and could catch or send back what passes through. This sort of impact hasn't been checked against measurements.", "depths": "Depths count down from the host's top, which is the highest atom of its own elements in the slab at rest, outside any loose molecule, and are negative above that. Bonds are judged by distance.", "first_atoms_near_the_line_of_flight_in_r²SCAN": [{"atom": "S", "depth_Å": 0.0, "off_the_line_by_Å": 1.44, "bonded_to": "3 Mo", "its_shortest_bond_Å": 2.4, "Bader_charge_e": -0.65}, {"atom": "S", "depth_Å": 0.0, "off_the_line_by_Å": 1.89, "bonded_to": "3 Mo", "its_shortest_bond_Å": 2.4, "Bader_charge_e": -0.65}, {"atom": "Mo", "depth_Å": 1.56, "off_the_line_by_Å": 1.42, "bonded_to": "6 S", "its_shortest_bond_Å": 2.4, "Bader_charge_e": 1.29}, {"atom": "Mo", "depth_Å": 1.56, "off_the_line_by_Å": 1.91, "bonded_to": "6 S", "its_shortest_bond_Å": 2.4, "Bader_charge_e": 1.29}], "the_hardest_collision": {"about": "The step with the greatest force on the projectile, before anything had left. Its potential energy counts from the slab at rest and the projectile far away, and is a single point in each method on r²SCAN's structures.", "fs": 22.2, "depth_Å": 1.13, "nearest_atom": "Mo", "distance_Å": 1.59, "r²SCAN_force_eV_per_Å": 16.6, "the_projectile's_kinetic_energy_eV": 22.25, "potential_energy_eV": {"r²SCAN": 1.86, "r²SCAN+rVV10": 1.73, "PBEsol": 0.64, "RPBE": 2.1}, "the_methods'_spread": "1.46 eV, which is 6% of the impact's energy", "potential_energy_in_tests_eV": {"r²SCAN with a cutoff of 600 eV": 1.83}}, "starting_structure": {"about": "36 atoms at and beneath the first contact, relaxed in r²SCAN. All places are in Cartesian Å, with x and y from the aim, and z from the host's top. The line of flight crosses x = y = 0 at z = 2.00.", "cell": [[-19.039, 0.0, 0.0], [-9.52, -16.488, 0.0], [0.0, 0.0, 17.1]], "r²SCAN_gap_on_these_k-points_eV": 1.78, "atoms": ["S 0.26 -1.41 0.00", "S -1.33 1.34 0.00", "S 1.84 1.34 0.00", "S -2.92 -1.41 0.00", "S 3.43 -1.41 0.00", "S 0.26 4.08 0.00", "S -1.33 -4.16 0.00", "S 1.84 -4.16 0.00", "S -4.50 1.34 0.00", "S -2.92 4.08 0.00", "S 5.02 1.34 0.00", "S 3.43 4.08 0.00", "Mo -1.33 -0.50 -1.56", "Mo 1.84 -0.50 -1.56", "Mo 0.26 2.25 -1.56", "Mo 0.26 -3.25 -1.56", "Mo -2.92 2.25 -1.56", "Mo 3.43 2.25 -1.56", "Mo -2.92 -3.25 -1.56", "Mo -4.50 -0.50 -1.56", "Mo 3.43 -3.25 -1.56", "Mo 5.02 -0.50 -1.56", "Mo -1.33 5.00 -1.56", "Mo 1.84 5.00 -1.56", "S 0.26 -1.41 -3.11", "S -1.33 1.33 -3.11", "S 1.84 1.33 -3.11", "S -2.92 -1.41 -3.11", "S 3.43 -1.41 -3.11", "S 0.26 4.08 -3.11", "S -1.33 -4.16 -3.11", "S 1.84 -4.16 -3.11", "S -4.50 1.33 -3.11", "S -2.92 4.08 -3.11", "S 5.02 1.33 -3.11", "S 3.43 4.08 -3.11"]}, "run_times": ["r²SCAN relaxation in VASP (108 atoms): 1,553 s on 32 vCPUs (AMD EPYC).", "single points of a free atom or molecule in VASP, in several spin states (r²SCAN), 2 runs (1 atoms): 41 to 46 s each on 16 vCPUs (AMD EPYC, Intel Xeon).", "a leg of a r²SCAN trajectory in VASP, 7 runs (109 atoms): 900 to 10,364 s each on 32 vCPUs (AMD EPYC, Intel Xeon).", "single points in VASP (r²SCAN, r²SCAN+rVV10, PBEsol, RPBE), 2 runs (108 to 109 atoms): 1,070 to 1,215 s each on 32 vCPUs (AMD EPYC, Intel Xeon).", "single points of a free atom or molecule in VASP, in several spin states (r²SCAN, r²SCAN+rVV10, PBEsol, RPBE) (1 atoms): 68 s on 16 vCPUs (Intel Xeon).", "r²SCAN single point in VASP, with Bader's charges by critic2 (108 atoms): 309 s on 32 vCPUs (AMD EPYC).", "single point in VASP (r²SCAN), 2 runs (108 to 109 atoms): 763 to 1,031 s each on 32 vCPUs (AMD EPYC)."]}